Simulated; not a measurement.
{"formula": "La4B3C4", "space_group": "P2/m", "property": "orbital make-up of the electronic states", "method": {"name": "r²SCAN, with Löwdin's projections of the states", "program": "our DFT code", "known_error": "In our tests on 61 crystals, our DFT code and VASP agreed within 0.05 eV on a centre and 1 point on a share nine times in ten, but another choice of orbitals often changes a share by 10 to 60% of itself, and typically moves a centre by 0.1 eV, or by 0.3 for an early metal's d and 0.7 for a metal's p."}, "notes": ["Our DFT code projects the states on free atoms' orbitals, made orthogonal by Löwdin's method, and our own script averages over energy, so counts and shares are approximate.", "A shell's centre is the mean energy of the middle 80% of its filled states, over all its element's atoms, and its marks are the means around their 10% and 90% points. Its count includes its share of the bonds, so a formally empty shell has one too.", "Energies are from the Fermi level, and states are counted down to −12 eV, or −17 for La 5d, B 2p and C 2p. A shell may have gaps between its marks, so its centre is a mean and needn't be a level. Weight in a distant band can pull a mark far out, and the centre too.", "Densities of states are of both spins, and are converged to about 5%, except beside narrow peaks and in dips. Those at the Fermi level are averaged over about 0.1 eV, so beside a steep edge they take in its tail.", "The rest of the states lies in shells that aren't named, such as most elements' outer s, or in no orbital, as between the atoms. Most metals' empty p shells aren't projected on, so their neighbours' counts and shares take in part of that weight.", "The d shell of La is wide enough to take in part of the neighbours' states, so its weight in the filled states and at the Fermi level can be too high.", "The f shell of La is empty in the free atom, so its count is mixed in from other states, and its weight in the filled states and at the Fermi level depends much on the projection."], "values": {"filled_shells": {"La 5d": {"electrons_per_atom": 1.8, "centre_eV": null, "lower_mark_eV": null, "upper_mark_eV": -0.5}, "La 4f": {"electrons_per_atom": 0.2, "centre_eV": -2.14, "lower_mark_eV": -5.6, "upper_mark_eV": -0.4}, "B 2p": {"electrons_per_atom": 2.3, "centre_eV": null, "lower_mark_eV": null, "upper_mark_eV": -1.9}, "C 2p": {"electrons_per_atom": 3.3, "centre_eV": -2.92, "lower_mark_eV": -6.2, "upper_mark_eV": -1.0}}, "states_at_the_fermi_level_per_eV_per_atom": 0.18, "mean_states_per_eV_per_atom_in_ranges_from_the_fermi_level": {"−1.5 to 0 eV": 0.31, "−0.3 to 0 eV": 0.21, "0 to 0.3 eV": 0.22, "0 to 1.5 eV": 0.34}, "shares_at_the_fermi_level_percent": {"La 5d": 51, "C 2p": 19, "B 2p": 18, "La 4f": 8, "the rest": 4}, "states_at_the_fermi_level_per_eV_per_atom_of_its_element": {"La 5d": 0.25, "La 4f": 0.038, "B 2p": 0.12, "C 2p": 0.092}}, "structure": {"cell": {"a": 3.951, "b": 3.895, "c": 12.339, "beta": 98.19}, "sites": [["La", "2m", 0.2853, 0, 0.3459], ["La", "2n", 0.3169, 0.5, 0.8716], ["B", "1a", 0, 0, 0], ["B", "2n", 0.1295, 0.5, 0.5558], ["C", "2m", 0.1602, 0, 0.1149], ["C", "2n", 0.2263, 0.5, 0.6734]], "relaxed_in": "r²SCAN", "starting_structure": "a guess, made by putting other elements into another crystal's structure, and relaxing or resizing it with learned potentials"}, "ground_state": {"method": "r²SCAN", "program": "our DFT code", "energy_above_hull_meV_per_atom": 17, "magnetic_order": "none"}, "notes_on_the_results": {"notes": ["Part of La 5d lies far down, among the s bands, which pull its lower mark down to −9.2 eV, and can pull its centre too, which comes out at −2.96 eV, so neither is given as a value.", "Part of B 2p lies far down, among the s bands, which pull its lower mark down to −11.1 eV, and can pull its centre too, which comes out at −4.81 eV, so neither is given as a value.", "Within 1.5 eV of the Fermi level the density of states, per eV and atom and averaged over about 0.1 eV, is highest (0.53) at the upper end of that range. Within 1.5 eV of the Fermi level it is lowest (0.17) at +0.05 eV.", "The remaining notes are on the crystal's structure and ground state.", "The crystal's relaxation began in space group P-1 with 11 atoms in the primitive cell, and ended within 0.03 Å of the higher symmetry of space group P2/m."]}, "run_times": {"this_property": ["Our DFT code, r²SCAN single point with density of states (11 atoms, 243 k-points, 1,734-point k-mesh for the density of states): 66 s on 16 vCPUs (AMD EPYC)."]}}